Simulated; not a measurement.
{"formula": "Fr2Na3H5", "space_group": "C2/m", "property": "band gap", "method": {"name": "HSE06, without phonons or spin–orbit coupling, but for the values that name the coupling", "program": "dft", "known_error": "In our tests on crystals other than halides to which it gave 4 to 6 eV, HSE06 missed 14 measured band gaps by 0.4 eV on average, nearly always too narrow, and 28 edges of absorption by as much, either way."}, "notes": ["HSE06's band edges were sought on its k-mesh, at points where the ground state's bands lie at or near their edges, and where its own levels pointed to a narrower gap. So a place that symmetry doesn't fix is usually taken from those bands, and is only rough.", "The change that spin–orbit coupling makes to the gap is from HSE06 made self-consistent with it.", "Coordinates of k are in the reciprocal axes of the conventional cell.", "The remaining notes are on the crystal's structure and ground state.", "Nearly all the compounds of Fr from which the hull is built are copies of like elements' compounds, so a missing competing phase is likelier than usual."], "values": {"band_gap_eV": 4.01, "gap_type": "direct", "valence_top_at": "near k = (1, 0.41, −0.5)", "conduction_bottom_at": "near k = (1, 0.41, −0.5)", "least_direct_gap_eV": 4.01, "band_gap_with_spin_orbit_eV": 4.0, "least_direct_gap_with_spin_orbit_eV": 4.0}, "structure": {"cell": {"a": 13.862, "b": 4.022, "c": 9.049, "beta": 116.57}, "sites": [["Fr", "4i", 0.1874, 0, 0.7411], ["Na", "2a", 0, 0, 0], ["Na", "4i", 0.4401, 0, 0.6885], ["H", "2d", 0, 0.5, 0.5], ["H", "4i", 0.1292, 0, 0.2949], ["H", "4i", 0.4097, 0, 0.0692]], "relaxed_in": "r²SCAN", "starting_structure": "a guess, made by putting other elements into another crystal's structure, with its cell estimated from like compounds, by learned potentials and a fit to DFT's volumes"}, "ground_state": {"method": "r²SCAN", "program": "dft", "energy_above_hull_meV_per_atom": 37, "band_gap_eV": 3.49, "band_gap_with_spin_orbit_eV": 3.48, "magnetic_order": "none"}, "run_times": {"this_property": ["HSE06 single point with band energies, 2 runs (10 atoms, 24 k-points): 9 s (bands at 5 k-points) and 12 s (bands at 3 k-points) on 16 vCPUs.", "HSE06+SOC single point with band energies (10 atoms, 24 k-points, bands at 3 k-points): 7.4 min on 32 vCPUs (Intel Xeon).", "Together these used 4.1 vCPU-hours."]}}